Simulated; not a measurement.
{"reaction": "Ru(PhEt)(chd) + F → Ru(cyclo[C(CH2CH2)CHCHCHCHCH])(chd) + HF", "what": "Abstraction in the gas: F takes H from C.", "abbreviations": {"PhEt": "ethylbenzene, C8H10", "chd": "1,3-cyclohexadiene, C6H8"}, "about": "One reaction of two uncharged molecules in the gas. The first is a precursor for atomic layer or chemical vapour deposition, a fragment of one or the product of its earlier exchanges, and the other a co-reactant, etchant, by-product or radical that it may meet. Such reactions run where doses overlap, and are only analogues of those on a surface. The reaction was listed by rule, so the same pair may react faster in another way, and its molecules may never have been made. Each is taken as a monomer, though some, such as BH3 and many of Al's, dimerise. Formulas show which atoms are joined, and no multiple bonds.", "method": {"program": "PySCF 2.15.1, in Gaussian basis sets with density fitting. Elements beyond Kr have scalar-relativistic core potentials, and lighter ones no relativity.", "search": "The learned potential OrbMol-v2 searched each molecule's shapes, conformers and spins. It sought the path from random guesses with the bonds half made, and by drawing the free molecules together, and followed each saddle down on both sides. Isomers of one complex are taken to interconvert freely.", "structures": "The lowest few forms of each molecule and the lowest path's saddles were relaxed in ωB97X-D3(BJ), in def2-TZVP with def2-SVP on C and H. So were that path's intermediates, and the reactants' complex and the deepest one where the potential binds them by over 34 kJ/mol, in one whole spin. That functional also gave the harmonic vibrations (by finite differences), the dipoles, the Mayer bond orders and the Hirshfeld charges, whose free atoms are spherical, spin-restricted Hartree–Fock ones.", "energies": "Single points on those structures in def2-TZVPD, with no counterpoise correction. ωB97M-V is the main method, and each molecule has the spin that is lowest in it. Open shells are unrestricted, and so is a singlet saddle, pair's complex or molecule with a partly filled d shell, where ωB97X-D3(BJ) finds that lower. Those states were tested for stability only in that functional, from which the others start. The d⁰ molecules of Cr, Ru and Os were tested too, unless a doubt says otherwise, but are taken as open shells only where all four functionals prefer that by 8 kJ/mol or more, since exact exchange favours it. Other singlet molecules are restricted and untested. r²SCAN has no exact exchange, and usually puts barriers too low. Spin–orbit coupling is left out, but for the levels of free O, OH and halogen atoms, which are from separate first-order PBE0 runs in our DFT code.", "thermal_terms": "Ideal gases at 1 bar, of rigid rotors with unscaled harmonic vibrations, each in one conformer. The entropy of modes under about 100 cm⁻¹ is damped by Grimme's formula. All the methods share these terms.", "rates": "Transition-state theory from the free reactants over each saddle, with Eckart's tunnelling. That is in series with their meeting, as hard spheres 5 Å across, and with the products' parting, by detailed balance with such a meeting (or for a single product, with its falling apart at kT/h). They're forward rates, in the limit of high pressure, with any complex in a steady state. An error of 10 kJ/mol changes one eightfold at 300 °C. The shared entropies' error can be tenfold too, and isn't in the spread."}, "known_errors": ["Against measurements on small molecules, ωB97M-V missed three of our five marks. Its reaction enthalpies are off by 7 kJ/mol on average (8%) in 27 cases with no transition metal, which passed, and by 20 (24%) in 14 with one, which missed. Its 16 rates of abstraction are off threefold on average, which passed. Its 12 other rates are off twentyfold, and their changes between like cases by 106%, which missed. The worst are its only two of transition metals: Ti(NMe2)4 with NH3 is ten million times too slow, for no known reason, and Fe(CO)4 with H2, which changes spin, 20,000 times too fast. Its 20 activation energies are off by 7 kJ/mol (42%), which missed. In that order CCSD(T), which lacks that Ti case, is off by 6%, 16%, elevenfold, eightfold and 21%. Four more cases have no calculated rate. Nearly all the rates are of silanes and germanes, and none is of Mo, W, Ru, Rh or Ir, nor of an exchange between centres, a silylation, an addition to an oxo or a transfer of O.", "In 47 random cases with a rate, most of them small, a separate search from other random starts gave one over ten times higher in 1 (2%), by 300,000 times, and over ten times lower in 2.", "DFT refines only the potential's lowest saddle for a stage, unless that fails. "], "molecules": {"Ru(PhEt)(chd)": {"spin": "singlet", "reacting_bonds": ["C–H 1.10 Å, order 0.97"], "charges_e": ["Ru +0.32", "C -0.12"], "dipole_D": 2.2, "symmetry_number": 1}, "F": {"spin": "doublet", "dipole_D": 0.0, "symmetry_number": 1}, "Ru(cyclo[C(CH2CH2)CHCHCHCHCH])(chd)": {"spin": "doublet", "charges_e": ["Ru +0.32"], "dipole_D": 2.19, "symmetry_number": 1}, "HF": {"spin": "singlet", "reacting_bonds": ["F–H 0.93 Å, order 0.97"], "charges_e": ["F -0.22"], "dipole_D": 1.9, "symmetry_number": 1}}, "reaction_enthalpy_at_298_K_kJ_mol": {"ωB97M-V": -138.3, "PW6B95-D3(BJ)": -139.8, "PBE0-D3(BJ)": -140.8, "r²SCAN-D4": -152.9, "range": "14.6 kJ/mol, 10% of their mean size", "signs": "agree"}, "of_which_zero_point_kJ_mol": -14.7, "reaction_entropy_at_298_K_J_mol_K": 20.1, "ωB97M-V_reaction_free_energy_at_1_bar_kJ_mol": {"100 °C": -146.1, "200 °C": -148.7, "300 °C": -151.6, "400 °C": -154.5}, "paths": [{"whole_spin": "doublet", "tries": 224, "path": "The lowest found. A lower one may exist.", "stages": [{"saddle_between": "the reactants' complex and the products' complex, by descents on the potential, whose saddle is like this one", "imaginary_mode_cm-1": "1314i", "enthalpy_over_the_free_reactants_at_298_K_kJ_mol": {"ωB97M-V": -99.8, "PW6B95-D3(BJ)": -110.1, "PBE0-D3(BJ)": -100.8, "r²SCAN-D4": -127.0, "range": "27.2 kJ/mol, 25% of their mean size", "signs": "agree"}, "of_which_zero_point_kJ_mol": -10.6, "entropy_at_298_K_J_mol_K": -137.2, "parting": ["C–H 1.45 Å, order 0.49"], "forming": ["F–H 1.14 Å, order 0.48"], "charge_on_the_first_reactants_atoms_e": 0.37, "spin_on_them": 0.97, "structure_Å": "Ru 0.00 0.00 0.00; C -0.06 -2.96 0.57; H -1.39 -2.47 0.28; H 0.68 -2.53 1.27; H -0.44 -3.90 1.00; C 0.58 -3.16 -0.81; H 1.57 -3.64 -0.80; H -0.08 -3.76 -1.45; C 0.68 -1.76 -1.35; C -0.48 -1.13 -1.90; H -1.39 -1.72 -2.02; C -0.48 0.25 -2.20; H -1.38 0.71 -2.61; C 0.66 1.04 -1.91; H 0.63 2.12 -2.10; C 1.78 0.45 -1.30; H 2.64 1.06 -1.02; C 1.78 -0.94 -1.01; H 2.65 -1.39 -0.51; C -1.12 1.53 0.96; H -1.43 2.39 0.36; C 0.20 1.46 1.51; H 0.92 2.28 1.36; C 0.56 0.20 2.07; H 1.61 0.06 2.33; C -0.44 -0.54 2.94; H -0.44 -0.08 3.95; H -0.11 -1.58 3.07; C -1.85 -0.49 2.32; H -2.58 -0.05 3.02; H -2.21 -1.50 2.08; C -1.87 0.33 1.05; H -2.78 0.25 0.45; F -2.45 -2.39 -0.13"}], "lowest_complexes_found": [{"what": "the reactants' complex", "enthalpy_over_the_free_reactants_at_298_K_kJ_mol": {"ωB97M-V": -242.0, "PW6B95-D3(BJ)": -241.0, "PBE0-D3(BJ)": -232.8, "r²SCAN-D4": -258.8, "range": "26.0 kJ/mol, 11% of their mean size", "signs": "agree"}, "entropy_at_298_K_J_mol_K": -94.0, "parting": ["C–H 1.10 Å, order 0.96"], "forming": ["F–H 2.58 Å, order 0.00"], "other_bonds_between_the_two": ["Ru–F 1.95 Å, order 0.59"], "charge_on_the_first_reactants_atoms_e": 0.38, "spin_on_them": 0.94}]}], "rates": {"°C": [100, 200, 300, 400], "log10_rate_constant_cm3_per_molecule_and_s": {"ωB97M-V": [-9.3, -9.2, -9.2, -9.2], "PW6B95-D3(BJ)": [-9.3, -9.2, -9.2, -9.2], "PBE0-D3(BJ)": [-9.3, -9.2, -9.2, -9.2], "r²SCAN-D4": [-9.3, -9.2, -9.2, -9.2], "range": [0.0, 0.0, 0.0, 0.0]}, "ωB97M-V_log10_chance_per_collision": [0.0, 0.0, 0.0, 0.0], "ωB97M-V_limited_at_300_°C_by": "the reactants' meeting, so this is only a ceiling, and the need to line up can make the real rate far lower", "ωB97M-V_tunnelling_factor_at_the_highest_saddle": [1.0, 1.0, 1.0, 1.0]}, "doubts": ["Some of these results are doubtful; see the notes after them."], "notes_on_the_results": {"doubts": ["Its highest saddle lies below the free reactants in electronic energy, where transition-state theory overstates the rate. No barrier was sought on the way into the complex before it."]}, "run_times": ["search over shapes, conformers and spins, with the learned potential OrbMol-v2, 2 runs (32 to 33 atoms): 204 to 227 s each on 16 vCPUs (AMD EPYC).", "ωB97X-D3(BJ) relaxations and vibrations, and single points in four functionals, in PySCF, 2 runs (32 to 33 atoms): 4,570 to 7,515 s each on 16 vCPUs (AMD EPYC, Intel Xeon).", "ωB97X-D3(BJ) relaxations and vibrations, and single points in four functionals, in PySCF, 2 runs (1 to 2 atoms): 7 to 10 s each on 4 vCPUs (AMD EPYC, Intel Xeon).", "search over shapes, conformers and spins, with the learned potential OrbMol-v2 (2 atoms): 12 s on 4 vCPUs (AMD EPYC).", "search for a reaction's path, with the learned potential OrbMol-v2, 2 runs (34 atoms): 1,420 to 2,958 s each on 16 vCPUs (AMD EPYC, Intel Xeon).", "ωB97X-D3(BJ) saddle search and vibrations, and single points in four functionals, in PySCF (34 atoms): 9,255 s on 16 vCPUs (AMD EPYC).", "ωB97X-D3(BJ) relaxation of a complex, its vibrations, and single points in four functionals, in PySCF (34 atoms): 12,756 s on 16 vCPUs (AMD EPYC)."]}